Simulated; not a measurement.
{"series": "Adsorption of the hydrogen halides on α-cristobalite SiO₂(101) with 4.9 NH₂ per nm², beyond DFT", "what_changes": "the halogen", "about": "These values are gathered from the members' own records, and the series may have further members that aren't given here. A pair of members is compared in the methods that have both. The methods disagree on it if two put it in opposite orders, each by more than any stated margin, and it's otherwise too close to tell if one is within that margin. Signs are counted likewise. A percentage is null where the mean size is within the margin. Agreement between methods doesn't show that they're right.", "quantities": [{"quantity": "adsorption energy, in eV", "methods_and_checks": ["Plane-wave PAW DFT, with one adsorbate in a periodic slab's cell. A learned potential proposed the poses, r²SCAN+rVV10 relaxed the best, and the other functionals took its lowest structure, which they relaxed again on metals and left as it was elsewhere, so another form may be lower in them. Each value is for the lowest structure found in which the adsorbate stays whole, counted from the clean slab and the free adsorbate, and is negative for binding. A member that reacted in every start, or in effect in its lowest structure, is missing. Reactions weren't searched for and no barrier was calculated, so a member with no remark on a lower product may be only metastable too. Members can also differ in their cell, as each one's coverage shows, and unlike surfaces in their slab's thickness and in how fully they're ended. The methods beyond DFT are single points on r²SCAN+rVV10's structures. The RPA takes the whole slab and PBEsol's orbitals, and rSE adds renormalised single excitations. A CCSD(T)-corrected value is RPA+rSE's on the slab, or failing that r²SCAN+rVV10's, plus CCSD(T)'s difference from it on a capped cluster."], "members": [{"member": "HF", "note": "0.6 per nm²; hydrogen-bonded; counted from a metastable form of the clean slab; in r²SCAN+rVV10 its class is unchecked against measurements; in CCSD(T) its class is unchecked against measurements", "CCSD(T)-corrected": -0.59, "RPA+rSE": -0.66, "RPA": -0.54, "r²SCAN+rVV10": -0.74, "rev-vdW-DF2": -0.66, "RPBE-D3": -0.6, "HSE06-D3": -0.67, "ωB97M-V": -0.61}, {"member": "HCl", "note": "0.6 per nm²; hydrogen-bonded; counted from a metastable form of the clean slab; the search also met a lower product of a reaction, at -0.78 eV in r²SCAN+rVV10; in r²SCAN+rVV10 its class is unchecked against measurements; in CCSD(T) its class is unchecked against measurements", "CCSD(T)-corrected": -0.37, "RPA+rSE": -0.4, "RPA": -0.3, "r²SCAN+rVV10": -0.45, "rev-vdW-DF2": -0.41, "RPBE-D3": -0.42, "HSE06-D3": -0.44, "ωB97M-V": -0.41}], "agreement": {"margin": 0.05, "all methods": {"on_each_member's_sign": {"agree": 2, "disagree": 0}, "on_each_pair's_order": {"agree": 1, "disagree": 0}}, "RPA+rSE against CCSD(T)-corrected": {"on_each_member's_sign": {"agree": 2, "disagree": 0}, "on_each_pair's_order": {"agree": 1, "disagree": 0}, "mean_difference": -0.05, "mean_absolute_difference_as_percent_of_the_mean_size": 10.4, "mean_absolute_difference_in_changes_between_members_as_percent_of_their_mean_size": 18.2}, "RPA against CCSD(T)-corrected": {"on_each_member's_sign": {"agree": 2, "disagree": 0}, "on_each_pair's_order": {"agree": 1, "disagree": 0}, "mean_difference": 0.06, "mean_absolute_difference_as_percent_of_the_mean_size": 12.5, "mean_absolute_difference_in_changes_between_members_as_percent_of_their_mean_size": 9.1}, "r²SCAN+rVV10 against CCSD(T)-corrected": {"on_each_member's_sign": {"agree": 2, "disagree": 0}, "on_each_pair's_order": {"agree": 1, "disagree": 0}, "mean_difference": -0.115, "mean_absolute_difference_as_percent_of_the_mean_size": 24.0, "mean_absolute_difference_in_changes_between_members_as_percent_of_their_mean_size": 31.8}, "rev-vdW-DF2 against CCSD(T)-corrected": {"on_each_member's_sign": {"agree": 2, "disagree": 0}, "on_each_pair's_order": {"agree": 1, "disagree": 0}, "mean_difference": -0.055, "mean_absolute_difference_as_percent_of_the_mean_size": 11.5, "mean_absolute_difference_in_changes_between_members_as_percent_of_their_mean_size": 13.6}, "RPBE-D3 against CCSD(T)-corrected": {"on_each_member's_sign": {"agree": 2, "disagree": 0}, "on_each_pair's_order": {"agree": 1, "disagree": 0}, "mean_difference": -0.03, "mean_absolute_difference_as_percent_of_the_mean_size": 6.2, "mean_absolute_difference_in_changes_between_members_as_percent_of_their_mean_size": 18.2}, "HSE06-D3 against CCSD(T)-corrected": {"on_each_member's_sign": {"agree": 2, "disagree": 0}, "on_each_pair's_order": {"agree": 1, "disagree": 0}, "mean_difference": -0.075, "mean_absolute_difference_as_percent_of_the_mean_size": 15.6, "mean_absolute_difference_in_changes_between_members_as_percent_of_their_mean_size": 4.5}, "ωB97M-V against CCSD(T)-corrected": {"on_each_member's_sign": {"agree": 2, "disagree": 0}, "on_each_pair's_order": {"agree": 1, "disagree": 0}, "mean_difference": -0.03, "mean_absolute_difference_as_percent_of_the_mean_size": 6.2, "mean_absolute_difference_in_changes_between_members_as_percent_of_their_mean_size": 9.1}}}]}